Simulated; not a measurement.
{"formula": "ScH2Cl", "space_group": "R-3m", "property": "band gap", "method": {"name": "HSE06, without phonons or spin–orbit coupling, but for the values that name the coupling", "program": "dft", "known_error": "In our tests on 27 semiconductors to which it gave under 1 eV, HSE06 missed the measured gap by 0.2 eV on average."}, "notes": ["HSE06's band edges were sought on its k-mesh, at points where the ground state's bands lie at or near their edges, and where its own levels pointed to a narrower gap. So a place that symmetry doesn't fix is usually taken from those bands, and is only rough.", "Coordinates of k are in the reciprocal axes of the conventional cell."], "structure": {"cell": {"a": 3.41, "c": 28.402}, "sites": [["Sc", "6c", 0, 0, 0.1141], ["H", "6c", 0, 0, 0.1859], ["H", "6c", 0, 0, 0.4551], ["Cl", "6c", 0, 0, 0.2793]], "relaxed_in": "r²SCAN+rVV10", "starting_structure": "a guess, made by putting other elements into another crystal's structure, and relaxing or resizing it with learned potentials"}, "values": {"band_gap_eV": 0.75, "gap_type": "indirect", "valence_top_at": "Γ", "conduction_bottom_at": "near k = (0.1, 0.1, 0)", "least_direct_gap_eV": 0.92, "least_direct_gap_at": "Γ", "band_gap_with_spin_orbit_eV": 0.75}, "ground_state": {"method": "r²SCAN+rVV10", "program": "dft", "energy_above_hull_meV_per_atom": 0, "band_gap_eV": 0.29, "magnetic_order": "none"}, "notes_on_the_results": {"notes": ["Spin–orbit coupling doesn't change the gap in r²SCAN on this structure, and so is taken not to change HSE06's."]}, "run_times": {"this_property": ["HSE06 single point with band energies, 2 runs (8 atoms, 169 k-points, bands at 3 k-points): 7 s each on 16 vCPUs (AMD EPYC).", "r²SCAN single point, 2 runs (8 atoms): 4 s (98 k-points) and 6 s (432 k-points) on 4 vCPUs (Intel Xeon).", "r²SCAN single point with band energies, 3 runs (8 atoms, 338 k-points): from 5 s (bands at 17 k-points) to 8 s (bands at 145 k-points) on 4 vCPUs (Intel Xeon), summing to 20 s.", "r²SCAN+SOC single point with band energies (8 atoms, 169 k-points, with a search for the band edges over many further k-points): 6 s on 16 vCPUs (Intel Xeon).", "Together these used 7.3 vCPU-minutes.", "Of these, the runs added for a study of the band edges with spin–orbit coupling (methods run: r²SCAN, r²SCAN+SOC) used 3.6 vCPU-minutes.", "A calculation may also rest on runs that weren't added for it."]}}